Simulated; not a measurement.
{"material": "Pm-3m LaB₆(111) on C2/c CaGa₄O₇(110)", "family": "metals on semiconductors and insulators", "design": {"substrate": "CaGa4O7", "film": "LaB6", "fit": 1}, "method": "One abrupt interface between two stoichiometric slabs in vacuum, at 0 K, with the film strained to the substrate. Indices are on the axes of each space group's standard setting. Each crystal was relaxed beforehand in r²SCAN+rVV10 in VASP. The learned potential PET-MAD ranked its faces and endings, and with D3 chose the arrangement, and but for magnetic metals and some other magnets set the film's thinning and inner displacements and each slab's far face, which DFT holds as they are. r²SCAN+rVV10 in our DFT code (PAW, 480 eV, dipole correction) relaxed up to 6 Å on each side of the interface, and the same atoms of each slab alone, for up to three pairs of endings. The values are those of the pair with the highest work of separation less the cost of its two cuts, which is the potential's less what the bare slabs gain in DFT. Band edges are those of the unstrained bulk crystals in HSE06, plus any spin–orbit shift from r²SCAN in VASP, lined up by the atoms' potentials in each slab's middle, and followed to the interface along any field there.", "check_against_measurements": {"summary": "The barriers were compared with published measurements on 249 pairs, whatever face was measured and with a pair's two barriers related by its measured gap, and were 0.45 eV off for electrons and 0.53 for holes (root mean square), with the largest misses on wide gaps. Their differences between two substrates under one metal beat predicting none, though for electrons only narrowly without the gaps of over 5 eV, but those between two metals on one substrate didn't: they were 0.44 eV off against 0.38, though 70% of those measured at 0.2 eV or more had the right sign. The works were compared with those of 62 pairs, mostly from liquid drops on ceramics or glass and then raised by 28% (the median by which the solid metals' calculated surface energies exceed their liquids' measured surface tensions), and were 0.76 J/m² too high on average, most of all on nitrides, SiC and diamond, and their differences were worse than predicting none (1.04 against 0.54 J/m²). The dipole is unchecked. Where two metals' barriers were calculated to differ by 0.65 eV or more, the measured difference was typically a third of that, so a ranking of metals is the calculation's, and may not hold in real contacts. The 25 electron barriers that were calculated at 0.6 eV or less, with 1.5 eV or more for holes, were 0.5 eV too low on average. About a fifth of the library was added after this comparison: most of its magnets, ordered alloys and semimetals, every crystal of over 24 atoms, and those with Pr, Nd or a noble gas. Eleven electron barriers with those metals, seven of them Cr's, were then 0.77 eV off, or 0.43 without Cr on BN, which was 2.2 eV too low. Three more were stopped unfinished.", "properties": {"electron barrier": {"bar": "missed, with an error in a change of substrate of 0.63 eV, against a bar of 0.40 and 1.31 for predicting no change", "least_change_taken_as_resolved": "0.65 eV"}, "hole barrier": {"bar": "missed, with an error in a change of substrate of 0.80 eV, against a bar of 0.40 and 1.71 for predicting no change", "least_change_taken_as_resolved": "0.8 eV"}}, "failed": {"a barrier's change between two metals on one substrate": "an error of 0.44 eV, against a bar of 0.40 and 0.38 for predicting no change", "work of separation": "an error in a change of 1.04 J/m², against a bar of 0.45 and 0.54 for predicting no change"}}, "known_limit": "Against measurements of liquid metals on crystals with a gap, this method's works of separation did worse than predicting no change. They are those of ideal, clean faces, and can be many times the measured ones, above all on diamond, SiC and nitrides.", "warnings": ["Nothing tests how far the two crystals would react in time, or whether this interface could be grown. Other faces, endings or oxygen contents can give very different values."], "substrate": {"formula": "CaGa4O7", "space_group": "C2/c", "lattice_lengths_A": [13.099, 9.117, 5.619], "face": "(110)", "cells_in_the_ending": 1, "outer_planes_before_relaxing": "GaO, O at 0.7 Å, CaO at 1.1 Å, GaO at 1.5 Å", "on_the_relaxed_bare_face": "each element's outermost atom lies at a depth of 0.0 Å for O, 0.6 Å for Ga and 1.1 Å for Ca", "hse06_gap_eV": 4.48, "r2scan_rvv10_gap_without_spin_orbit_coupling_eV": 3.27, "spin_orbit_coupling_included": true, "bare_ionisation_energy_eV": 7.76, "bare_electron_affinity_eV": 3.28}, "film": {"formula": "LaB6", "space_group": "Pm-3m", "lattice_lengths_A": [4.148, 4.148, 4.148], "face": "(111)", "cells_in_the_ending": 1, "outer_planes_before_relaxing": "B₃, La at 0.5 Å, B₃ at 1.0 Å, B₃ at 2.4 Å", "on_the_relaxed_bare_face": "each element's outermost atom lies at a depth of 0.0 Å for B and 0.5 Å for La", "note": "The lattice lengths are the unstrained crystal's, and the bare levels the strained film's.", "bare_work_function_eV": 3.94}, "fit": "3 cells of LaB₆(111) on 2 of CaGa₄O₇(110), with [10-1] along [001], in 87.7 Å² and 249 atoms; the film is strained by +2.9% and −4.7% in the plane and +0.8% along its normal", "values": {"electron_barrier_eV": 0.77, "hole_barrier_eV": 3.71, "work_of_separation_J_per_m2": 1.46, "shortest_distance_across_A": 1.52, "interface_dipole_eV": -0.11}, "standard_errors": {}, "definitions": {"electron_barrier_eV": "The substrate's conduction edge less the Fermi level.", "hole_barrier_eV": "The Fermi level less the substrate's valence edge.", "work_of_separation_J_per_m2": "The energy to part the interface into two relaxed slabs, with the film still strained.", "shortest_distance_across_A": "The shortest distance between an atom of the substrate and one of the film.", "interface_dipole_eV": "How far joining raises the film's levels against the substrate's, from where a common vacuum level puts them."}, "search": ["the learned potential PET-MAD, with D3's dispersion, relaxed 32 placings, and has a work of separation of 1.52 J/m² for this one", "CaGa₄O₇ ends, before relaxing and in one cell of its face, in GaO, O at 0.7 Å, CaO at 1.1 Å, GaO at 1.5 Å", "LaB₆ ends, before relaxing and in one cell of its face, in B₃, La at 0.5 Å, B₃ at 1.0 Å, B₃ at 2.4 Å"], "other_endings": [], "bonding": "shortest distance across 1.52 Å (B–O, the film's atom first); contacts within 1.17 times their covalent radii and 0.7 Å of both atoms' shortest: B–O 2.3 per nm² at 1.52–1.57 Å, B–Ga 2.3 per nm² at 2.07–2.09 Å, La–O 2.3 per nm² at 2.28–2.32 Å, B–Ca 1.1 per nm² at 3.01 Å", "structure": {"cell_A": [[5.619, 0.0, 0.0], [2.254, 15.601, 0.0], [0.0, 0.0, 48.0]], "symbols": "O Ga O O Ca O Ga Ga O O Ga O O Ga O O Ga Ga O Ca O O Ga O O Ga O O Ca O Ga Ga O O Ga O O Ga O O Ga Ga O Ca O O Ga O O Ga O O Ca O Ga Ga O O Ga O O Ga O O Ga Ga O Ca O O Ga O O Ga O O Ca O Ga Ga O O Ga O O Ga O O Ga Ga O Ca O O Ga O O Ga O O Ca O Ga Ga O O Ga O O Ga O O Ga Ga O Ca O O Ga O O Ga O O Ca O Ga Ga O O Ga O O Ga O O Ga Ga O Ca O O Ga O B B B La B B B B B B La B B B B B B La B B B B B B La B B B B B B La B B B B B B La B B B B B B La B B B B B B La B B B B B B La B B B B B B La B B B B B B La B B B B B B La B B B B B B La B B B B B B La B B B B B B La B B B", "substrate_atoms": 144, "positions_from_the_learned_potential_A": [[3.26, 6.1, 7.32], [4.77, 5.44, 7.94], [2.58, 1.96, 8.02], [6.01, 6.65, 8.26], [0.82, 0.83, 8.44], [4.86, 3.87, 8.8], [2.11, 6.28, 8.75], [3.13, 3.06, 9.25], [3.02, 7.57, 9.67], [2.03, 4.6, 9.62], [6.06, 3.84, 10.27], [0.77, 2.06, 10.43], [3.6, 2.49, 10.95], [4.11, 0.73, 11.08], [6.4, 7.77, 11.63], [5.43, 4.8, 11.65], [1.3, 1.36, 12.04], [6.28, 6.13, 12.54], [5.26, 0.64, 12.56], [3.66, 3.85, 12.84], [2.39, 5.76, 13.03], [1.89, 2.44, 13.35], [3.47, 7.05, 13.81], [5.2, 6.46, 14.01], [4.93, 3.42, 14.72], [1.03, 2.84, 14.91], [2.62, 7.45, 15.37], [2.12, 4.12, 15.69], [6.47, 6.04, 15.88], [0.93, 1.45, 16.17], [3.84, 3.76, 16.18], [4.89, 0.71, 16.7], [4.7, 5.11, 17.06], [3.73, 2.12, 17.11], [2.08, 1.38, 17.63], [6.47, 7.41, 17.78], [5.34, 0.01, 18.34], [4.11, 6.03, 18.49], [2.46, 5.29, 19.01], [1.49, 2.31, 19.07], [1.3, 6.7, 19.42], [2.35, 3.66, 19.94], [5.26, 5.97, 19.95], [5.34, 1.38, 20.24], [4.07, 3.29, 20.43], [1.89, 7.77, 20.75], [5.16, 4.58, 21.21], [1.26, 3.99, 21.4], [0.99, 0.95, 22.12], [2.72, 0.37, 22.31], [4.3, 4.97, 22.77], [3.8, 1.65, 23.09], [2.53, 3.57, 23.28], [6.56, 6.79, 23.57], [5.52, 1.26, 23.56], [4.87, 6.1, 24.02], [0.79, 2.59, 24.42], [3.71, 7.47, 24.5], [2.08, 6.68, 25.04], [2.66, 4.98, 25.32], [5.4, 5.34, 25.6], [5.74, 3.56, 25.76], [4.1, 2.78, 26.28], [1.45, 7.55, 26.52], [2.99, 4.13, 26.94], [3.93, 1.2, 27.28], [1.23, 3.64, 27.24], [5.25, 6.55, 27.43], [5.67, 0.87, 27.72], [3.98, 4.86, 28.36], [0.88, 2.31, 28.52], [2.73, 1.82, 28.54], [7.2, 13.9, 7.32], [3.08, 13.24, 7.94], [6.52, 9.76, 8.02], [4.33, 14.45, 8.26], [4.76, 8.63, 8.44], [3.18, 11.67, 8.8], [6.05, 14.08, 8.75], [7.07, 10.86, 9.25], [6.96, 15.37, 9.67], [5.97, 12.4, 9.62], [4.37, 11.64, 10.27], [4.7, 9.86, 10.43], [1.92, 10.29, 10.95], [2.43, 8.53, 11.08], [4.72, 15.57, 11.63], [3.74, 12.6, 11.65], [5.24, 9.16, 12.04], [4.6, 13.93, 12.54], [3.58, 8.44, 12.56], [1.98, 11.65, 12.84], [6.33, 13.56, 13.03], [5.83, 10.24, 13.35], [7.41, 14.85, 13.81], [3.52, 14.27, 14.01], [3.24, 11.22, 14.72], [4.97, 10.64, 14.91], [6.55, 15.25, 15.37], [6.05, 11.92, 15.69], [4.79, 13.84, 15.88], [4.86, 9.25, 16.17], [2.16, 11.56, 16.18], [3.21, 8.51, 16.7], [3.02, 12.91, 17.06], [2.05, 9.92, 17.11], [6.02, 9.18, 17.63], [4.79, 15.21, 17.78], [3.66, 7.81, 18.34], [2.42, 13.83, 18.49], [6.39, 13.09, 19.01], [5.43, 10.11, 19.07], [5.23, 14.5, 19.42], [6.28, 11.46, 19.94], [3.58, 13.77, 19.95], [3.66, 9.18, 20.24], [2.39, 11.09, 20.43], [5.83, 15.57, 20.75], [3.47, 12.38, 21.21], [5.2, 11.79, 21.4], [4.93, 8.75, 22.12], [6.65, 8.17, 22.31], [2.62, 12.78, 22.77], [2.12, 9.45, 23.09], [6.47, 11.37, 23.28], [4.87, 14.58, 23.59], [3.84, 9.1, 23.56], [3.22, 13.85, 24.08], [4.68, 10.45, 24.46], [7.66, 15.24, 24.52], [6.02, 14.48, 25.05], [6.46, 12.72, 25.29], [3.64, 13.13, 25.71], [4.07, 11.36, 25.88], [2.43, 10.59, 26.49], [5.4, 15.37, 26.5], [6.91, 12.03, 26.93], [2.31, 8.92, 27.3], [5.22, 11.28, 27.36], [3.54, 14.58, 27.52], [4.08, 8.49, 27.51], [2.13, 12.92, 28.27], [4.8, 9.9, 28.54], [6.67, 9.28, 28.77], [2.21, 2.15, 40.67], [2.6, 13.96, 40.68], [3.8, 2.17, 40.67], [5.36, 14.67, 40.25], [1.06, 1.34, 39.91], [2.51, 15.44, 39.94], [4.98, 1.33, 39.93], [5.0, 0.3, 38.46], [5.8, 1.82, 38.43], [1.08, 0.31, 38.45], [2.96, 2.49, 37.9], [6.18, 15.16, 37.45], [5.36, 13.62, 37.46], [4.45, 15.14, 37.46], [4.48, 14.13, 36.02], [3.04, 0.04, 36.0], [6.21, 14.14, 36.01], [0.2, 0.76, 35.53], [3.41, 13.39, 35.01], [2.97, 1.45, 35.04], [7.31, 13.38, 35.01], [2.1, 1.94, 33.6], [2.54, 13.89, 33.56], [3.82, 1.95, 33.61], [5.31, 14.59, 33.13], [1.02, 1.23, 32.59], [2.46, 15.31, 32.61], [4.93, 1.21, 32.63], [4.94, 0.22, 31.16], [5.75, 1.77, 31.15], [1.01, 0.22, 31.12], [3.01, 2.38, 30.77], [6.03, 14.97, 30.44], [5.26, 13.56, 30.4], [4.42, 14.94, 30.39], [1.84, 12.55, 40.67], [5.59, 8.76, 40.68], [3.43, 12.57, 40.67], [2.74, 9.47, 40.25], [6.3, 11.74, 39.91], [5.5, 10.24, 39.94], [4.61, 11.73, 39.93], [4.63, 10.7, 38.46], [5.43, 12.22, 38.43], [6.33, 10.71, 38.45], [2.59, 12.89, 37.9], [3.55, 9.96, 37.45], [2.74, 8.42, 37.46], [1.83, 9.94, 37.46], [1.85, 8.93, 36.02], [2.67, 10.44, 36.0], [3.58, 8.94, 36.01], [5.45, 11.16, 35.53], [6.4, 8.18, 35.01], [2.6, 11.85, 35.03], [4.68, 8.16, 35.0], [7.36, 12.35, 33.58], [5.53, 8.67, 33.57], [3.46, 12.37, 33.59], [2.7, 9.41, 33.07], [6.3, 11.6, 32.56], [5.47, 10.08, 32.62], [4.58, 11.61, 32.61], [4.55, 10.58, 31.19], [5.39, 12.07, 31.11], [6.31, 10.57, 31.14], [2.48, 12.76, 30.5], [3.49, 9.8, 30.17], [2.79, 8.38, 30.52], [1.73, 9.71, 30.07], [4.83, 7.35, 40.67], [2.97, 3.56, 40.68], [6.43, 7.37, 40.67], [5.73, 4.27, 40.25], [3.68, 6.54, 39.91], [2.88, 5.04, 39.94], [1.99, 6.53, 39.93], [2.0, 5.5, 38.46], [2.81, 7.02, 38.43], [3.71, 5.51, 38.45], [5.58, 7.69, 37.9], [0.93, 4.76, 37.45], [5.73, 3.22, 37.46], [4.82, 4.74, 37.46], [4.85, 3.73, 36.02], [5.66, 5.24, 36.0], [0.96, 3.74, 36.01], [2.82, 5.96, 35.53], [3.78, 3.0, 35.01], [5.6, 6.63, 35.03], [2.06, 2.98, 35.01], [4.73, 7.09, 33.58], [2.9, 3.47, 33.56], [6.47, 7.14, 33.61], [5.69, 4.1, 33.01], [3.67, 6.32, 32.55], [2.83, 4.82, 32.52], [1.95, 6.36, 32.62], [1.84, 5.43, 31.12], [2.77, 6.91, 31.14], [3.61, 5.36, 31.01], [5.58, 7.65, 30.87], [6.22, 4.77, 30.25], [5.71, 3.2, 30.2], [4.57, 4.72, 29.7]], "relaxed_positions_A": [[3.26, 6.1, 7.32], [4.77, 5.44, 7.94], [2.58, 1.96, 8.02], [6.01, 6.65, 8.26], [0.82, 0.83, 8.44], [4.86, 3.87, 8.8], [2.11, 6.28, 8.75], [3.13, 3.06, 9.25], [3.02, 7.57, 9.67], [2.03, 4.6, 9.62], [6.06, 3.84, 10.27], [0.77, 2.06, 10.43], [3.6, 2.49, 10.95], [4.11, 0.73, 11.08], [6.4, 7.77, 11.63], [5.43, 4.8, 11.65], [1.3, 1.36, 12.04], [6.28, 6.13, 12.54], [5.26, 0.64, 12.56], [3.66, 3.85, 12.84], [2.39, 5.76, 13.03], [1.89, 2.44, 13.35], [3.47, 7.05, 13.81], [5.2, 6.46, 14.01], [4.93, 3.42, 14.72], [1.03, 2.84, 14.91], [2.62, 7.45, 15.37], [2.12, 4.12, 15.69], [6.47, 6.04, 15.88], [0.93, 1.45, 16.17], [3.84, 3.76, 16.18], [4.89, 0.71, 16.7], [4.7, 5.11, 17.06], [3.73, 2.12, 17.11], [2.08, 1.38, 17.63], [6.47, 7.41, 17.78], [5.34, 0.01, 18.34], [4.11, 6.03, 18.49], [2.46, 5.29, 19.01], [1.49, 2.31, 19.07], [1.3, 6.7, 19.42], [2.35, 3.66, 19.94], [5.26, 5.97, 19.95], [5.34, 1.38, 20.24], [4.07, 3.29, 20.43], [1.89, 7.77, 20.75], [5.16, 4.58, 21.21], [1.26, 3.99, 21.4], [0.99, 0.95, 22.12], [2.72, 0.37, 22.31], [4.3, 4.97, 22.77], [3.8, 1.65, 23.09], [2.53, 3.57, 23.28], [6.55, 6.78, 23.55], [5.52, 1.25, 23.57], [4.86, 6.12, 24.03], [0.78, 2.61, 24.4], [3.68, 7.47, 24.46], [2.06, 6.67, 25.04], [2.69, 4.98, 25.28], [5.44, 5.37, 25.57], [5.71, 3.58, 25.74], [4.07, 2.8, 26.2], [1.46, 7.55, 26.5], [2.97, 4.14, 26.93], [3.91, 1.23, 27.24], [1.19, 3.72, 27.22], [5.32, 6.48, 27.48], [5.65, 0.94, 27.67], [3.99, 4.85, 28.31], [0.84, 2.38, 28.5], [2.7, 1.87, 28.48], [7.2, 13.9, 7.32], [3.08, 13.24, 7.94], [6.52, 9.76, 8.02], [4.33, 14.45, 8.26], [4.76, 8.63, 8.44], [3.18, 11.67, 8.8], [6.05, 14.08, 8.75], [7.07, 10.86, 9.25], [6.96, 15.37, 9.67], [5.97, 12.4, 9.62], [4.37, 11.64, 10.27], [4.7, 9.86, 10.43], [1.92, 10.29, 10.95], [2.43, 8.53, 11.08], [4.72, 15.57, 11.63], [3.74, 12.6, 11.65], [5.24, 9.16, 12.04], [4.6, 13.93, 12.54], [3.58, 8.44, 12.56], [1.98, 11.65, 12.84], [6.33, 13.56, 13.03], [5.83, 10.24, 13.35], [7.41, 14.85, 13.81], [3.52, 14.27, 14.01], [3.24, 11.22, 14.72], [4.97, 10.64, 14.91], [6.55, 15.25, 15.37], [6.05, 11.92, 15.69], [4.79, 13.84, 15.88], [4.86, 9.25, 16.17], [2.16, 11.56, 16.18], [3.21, 8.51, 16.7], [3.02, 12.91, 17.06], [2.05, 9.92, 17.11], [6.02, 9.18, 17.63], [4.79, 15.21, 17.78], [3.66, 7.81, 18.34], [2.42, 13.83, 18.49], [6.39, 13.09, 19.01], [5.43, 10.11, 19.07], [5.23, 14.5, 19.42], [6.28, 11.46, 19.94], [3.58, 13.77, 19.95], [3.66, 9.18, 20.24], [2.39, 11.09, 20.43], [5.83, 15.57, 20.75], [3.47, 12.38, 21.21], [5.2, 11.79, 21.4], [4.93, 8.75, 22.12], [6.65, 8.17, 22.31], [2.62, 12.78, 22.77], [2.12, 9.45, 23.09], [6.47, 11.37, 23.28], [4.88, 14.56, 23.56], [3.84, 9.11, 23.58], [3.23, 13.83, 24.09], [4.66, 10.48, 24.43], [7.67, 15.23, 24.52], [6.02, 14.45, 25.05], [6.53, 12.71, 25.27], [3.72, 13.14, 25.71], [4.09, 11.36, 25.9], [2.47, 10.58, 26.51], [5.4, 15.38, 26.47], [6.94, 12.02, 26.94], [2.35, 8.89, 27.33], [5.27, 11.23, 27.35], [3.51, 14.65, 27.5], [4.12, 8.42, 27.49], [2.14, 12.96, 28.24], [4.84, 9.82, 28.51], [6.69, 9.2, 28.79], [2.22, 2.16, 40.66], [2.61, 13.97, 40.67], [3.82, 2.18, 40.66], [5.37, 14.68, 40.24], [1.07, 1.35, 39.9], [2.52, 15.45, 39.93], [4.99, 1.34, 39.92], [5.01, 0.31, 38.45], [5.82, 1.83, 38.42], [1.1, 0.32, 38.44], [2.97, 2.5, 37.89], [6.19, 15.17, 37.45], [5.37, 13.63, 37.45], [4.46, 15.15, 37.45], [4.49, 14.14, 36.01], [3.05, 0.05, 35.99], [6.22, 14.15, 36.0], [0.21, 0.77, 35.52], [3.43, 13.39, 35.0], [2.97, 1.45, 35.05], [7.31, 13.38, 35.01], [2.09, 1.93, 33.61], [2.55, 13.88, 33.56], [3.82, 1.95, 33.62], [5.31, 14.6, 33.16], [1.03, 1.22, 32.59], [2.46, 15.28, 32.6], [4.92, 1.2, 32.63], [4.93, 0.2, 31.17], [5.74, 1.79, 31.19], [1.0, 0.21, 31.11], [2.98, 2.33, 30.74], [6.02, 15.0, 30.38], [5.25, 13.57, 30.37], [4.42, 14.95, 30.35], [1.85, 12.56, 40.66], [5.61, 8.77, 40.67], [3.44, 12.58, 40.66], [2.75, 9.48, 40.24], [6.32, 11.75, 39.9], [5.52, 10.25, 39.93], [4.62, 11.74, 39.92], [4.64, 10.71, 38.45], [5.45, 12.23, 38.42], [6.34, 10.72, 38.44], [2.6, 12.9, 37.89], [3.56, 9.97, 37.45], [2.75, 8.43, 37.45], [1.84, 9.95, 37.45], [1.87, 8.94, 36.01], [2.68, 10.45, 35.99], [3.6, 8.95, 36.0], [5.46, 11.17, 35.52], [6.43, 8.18, 35.01], [2.6, 11.84, 35.03], [4.69, 8.16, 35.01], [7.35, 12.34, 33.58], [5.54, 8.67, 33.56], [3.46, 12.36, 33.58], [2.7, 9.4, 33.12], [6.3, 11.6, 32.55], [5.45, 10.07, 32.6], [4.56, 11.6, 32.59], [4.56, 10.57, 31.16], [5.38, 12.08, 31.12], [6.32, 10.58, 31.13], [2.46, 12.81, 30.49], [3.5, 9.82, 30.1], [2.82, 8.4, 30.52], [1.77, 9.74, 30.08], [4.84, 7.36, 40.66], [2.98, 3.57, 40.67], [6.44, 7.38, 40.66], [5.74, 4.28, 40.24], [3.69, 6.55, 39.9], [2.89, 5.05, 39.93], [2.0, 6.54, 39.92], [2.01, 5.51, 38.45], [2.82, 7.03, 38.42], [3.72, 5.52, 38.44], [5.6, 7.7, 37.89], [0.94, 4.77, 37.45], [5.74, 3.23, 37.45], [4.83, 4.75, 37.45], [4.86, 3.74, 36.01], [5.68, 5.25, 35.99], [0.97, 3.75, 36.0], [2.84, 5.97, 35.52], [3.8, 3.0, 35.02], [5.6, 6.63, 35.03], [2.07, 2.98, 35.02], [4.72, 7.09, 33.58], [2.92, 3.47, 33.56], [6.48, 7.14, 33.6], [5.7, 4.12, 33.08], [3.69, 6.32, 32.53], [2.83, 4.81, 32.53], [1.95, 6.36, 32.59], [1.84, 5.41, 31.11], [2.8, 6.9, 31.14], [3.63, 5.34, 31.01], [5.58, 7.66, 30.87], [6.22, 4.79, 30.22], [5.63, 3.21, 30.21], [4.57, 4.63, 29.7]], "largest_force_eV_per_A": 0.052}, "run_times": ["structure search with the learned potential PET-MAD and D3 (249 atoms): 877 s on 16 vCPUs (AMD EPYC).", "r²SCAN+rVV10 potentials and edges of a bulk crystal in our DFT code (24 atoms): 10 s on 16 vCPUs (AMD EPYC).", "HSE06 band edges of a bulk crystal in our DFT code (24 atoms): 11 s on 60 vCPUs (AMD EPYC).", "r²SCAN+rVV10 relaxation of a slab in our DFT code, 3 runs (105 to 249 atoms): 67 to 901 s each on 16 vCPUs (AMD EPYC, Intel Xeon).", "r²SCAN+rVV10 single point of a slab in our DFT code, 3 runs (105 to 249 atoms): 38 to 326 s each on 16 vCPUs (AMD EPYC)."]}